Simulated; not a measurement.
{"reaction": "Co(Me-amd)2 + OH → Co(CH3NC(CH3)NCH2)(Me-amd) + H2O", "what": "Abstraction in the gas: OH takes H from C.", "abbreviations": {"Me-amd": "N,N'-dimethylacetamidinate, C4H9N2"}, "about": "One reaction of two uncharged molecules in the gas. The first is a precursor for atomic layer or chemical vapour deposition, a fragment of one or the product of its earlier exchanges, and the other a co-reactant, etchant, by-product or radical that it may meet. Such reactions run where doses overlap, and are only analogues of those on a surface. The reaction was listed by rule, so the same pair may react faster in another way, and its molecules may never have been made. Each is taken as a monomer, though some, such as BH3 and many of Al's, dimerise. Formulas show which atoms are joined, and no multiple bonds.", "method": {"program": "PySCF 2.15.1, in Gaussian basis sets with density fitting. Elements beyond Kr have scalar-relativistic core potentials, and lighter ones no relativity.", "search": "The learned potential OrbMol-v2 searched each molecule's shapes, conformers and spins. It sought the path from random guesses with the bonds half made, and by drawing the free molecules together, and followed each saddle down on both sides. Isomers of one complex are taken to interconvert freely.", "structures": "The lowest few forms of each molecule and the lowest path's saddles were relaxed in ωB97X-D3(BJ), in def2-TZVP with def2-SVP on C and H. So were that path's intermediates, and the reactants' complex and the deepest one where the potential binds them by over 34 kJ/mol, in one whole spin. That functional also gave the harmonic vibrations (by finite differences), the dipoles, the Mayer bond orders and the Hirshfeld charges, whose free atoms are spherical, spin-restricted Hartree–Fock ones. A structure that is marked as repeated is ωB97X-V's instead, as are its vibrations.", "energies": "Single points on those structures in def2-TZVPD, with no counterpoise correction. ωB97M-V is the main method, and each molecule has the spin that is lowest in it. Open shells are unrestricted, and so is a singlet saddle, pair's complex or molecule with a partly filled d shell, where ωB97X-D3(BJ) finds that lower. Those states were tested for stability only in that functional, from which the others start. The d⁰ molecules of Cr, Ru and Os were tested too, unless a doubt says otherwise, but are taken as open shells only where all four functionals prefer that by 8 kJ/mol or more, since exact exchange favours it. Other singlet molecules are restricted and untested. r²SCAN has no exact exchange, and usually puts barriers too low. Spin–orbit coupling is left out, but for the levels of free O, OH and halogen atoms, which are from separate first-order PBE0 runs in our DFT code.", "thermal_terms": "Ideal gases at 1 bar, of rigid rotors with unscaled harmonic vibrations, each in one conformer. The entropy of modes under about 100 cm⁻¹ is damped by Grimme's formula. All the methods share these terms.", "rates": "Transition-state theory from the free reactants over each saddle, with Eckart's tunnelling. That is in series with their meeting, as hard spheres 5 Å across, and with the products' parting, by detailed balance with such a meeting (or for a single product, with its falling apart at kT/h). They're forward rates, in the limit of high pressure, with any complex in a steady state. An error of 10 kJ/mol changes one eightfold at 300 °C. The shared entropies' error can be tenfold too, and isn't in the spread."}, "known_errors": ["Against measurements on small molecules, ωB97M-V missed three of our five marks. Its reaction enthalpies are off by 7 kJ/mol on average (8%) in 27 cases with no transition metal, which passed, and by 20 (24%) in 14 with one, which missed. Its 16 rates of abstraction are off threefold on average, which passed. Its 12 other rates are off twentyfold, and their changes between like cases by 106%, which missed. The worst are its only two of transition metals: Ti(NMe2)4 with NH3 is ten million times too slow, for no known reason, and Fe(CO)4 with H2, which changes spin, 20,000 times too fast. Its 20 activation energies are off by 7 kJ/mol (42%), which missed. In that order CCSD(T), which lacks that Ti case, is off by 6%, 16%, elevenfold, eightfold and 21%. Four more cases have no calculated rate. Nearly all the rates are of silanes and germanes, and none is of Mo, W, Ru, Rh or Ir, nor of an exchange between centres, a silylation, an addition to an oxo or a transfer of O.", "In 47 random cases with a rate, most of them small, a separate search from other random starts gave one over ten times higher in 1 (2%), by 300,000 times, and over ten times lower in 2.", "DFT refines only the potential's lowest saddle for a stage, unless that fails. "], "molecules": {"Co(Me-amd)2": {"spin": "quartet", "other_spins_over_it_kJ_mol": {"doublet": {"ωB97M-V": 30.2, "PW6B95-D3(BJ)": 22.3, "PBE0-D3(BJ)": 30.6, "r²SCAN-D4": 2.8}}, "reacting_bonds": ["C–H 1.10 Å, order 0.96"], "charges_e": ["Co +0.37", "C -0.07"], "dipole_D": 0.03, "symmetry_number": 4}, "OH": {"spin": "doublet", "dipole_D": 1.75, "symmetry_number": 1}, "Co(CH3NC(CH3)NCH2)(Me-amd)": {"spin": "triplet", "other_spins_over_it_kJ_mol": {"quintet": {"ωB97M-V": 10.0, "PW6B95-D3(BJ)": 10.6, "PBE0-D3(BJ)": 4.4, "r²SCAN-D4": 30.5}, "singlet": {"ωB97M-V": 35.6, "PW6B95-D3(BJ)": 36.3, "PBE0-D3(BJ)": 47.0, "r²SCAN-D4": 11.6}}, "charges_e": ["Co +0.28"], "dipole_D": 1.82, "symmetry_number": 1}, "H2O": {"spin": "singlet", "reacting_bonds": ["O–H 0.96 Å, order 1.00"], "dipole_D": 2.05, "symmetry_number": 2}}, "reaction_enthalpy_at_298_K_kJ_mol": {"ωB97M-V": -136.4, "PW6B95-D3(BJ)": -143.9, "PBE0-D3(BJ)": -135.6, "r²SCAN-D4": -166.1, "range": "30.5 kJ/mol, 21% of their mean size", "signs": "agree"}, "of_which_zero_point_kJ_mol": 1.4, "reaction_entropy_at_298_K_J_mol_K": 5.2, "ωB97M-V_reaction_free_energy_at_1_bar_kJ_mol": {"100 °C": -138.2, "200 °C": -138.6, "300 °C": -139.0, "400 °C": -139.3}, "paths": [{"whole_spin": "triplet", "tries": 88, "path": "The lowest found. A lower one may exist.", "stages": [{"no_barrier": "On the potential the free reactants can fall together into the products' complex with no barrier. ωB97X-D3(BJ) single points at 18 places on that approach, from +24 to -119 kJ/mol over those molecules in their lowest spins, show none over 4 kJ/mol, though one between two of them wouldn't show, and that functional and basis tend to bind more than ωB97M-V does."}]}], "rates": {"no_saddle": "The methods enter only by the reaction's free energy, so their agreement says nothing of the rate's error.", "°C": [100, 200, 300, 400], "log10_rate_constant_cm3_per_molecule_and_s": {"hard spheres": [-9.3, -9.2, -9.2, -9.1]}, "ωB97M-V_log10_chance_per_collision": [0.0, 0.0, 0.0, 0.0], "ωB97M-V_limited_at_300_°C_by": "the reactants' meeting, so this is only a ceiling, and the need to line up can make the real rate far lower"}, "doubts": ["Some of these results are doubtful; see the notes after them."], "notes_on_the_results": {"doubts": ["Co(CH3NC(CH3)NCH2)(Me-amd) mixes spins (⟨S²⟩ is 2.40 in ωB97M-V, for 2), so one determinant describes it poorly, and nothing was projected out."]}, "run_times": ["search over shapes, conformers and spins, with the learned potential OrbMol-v2, 2 runs (30 to 31 atoms): 229 to 294 s each on 16 vCPUs (AMD EPYC).", "ωB97X-D3(BJ) relaxations and vibrations, and single points in four functionals, in PySCF, 2 runs (30 to 31 atoms): 10,732 to 16,410 s each on 16 vCPUs (AMD EPYC).", "search over shapes, conformers and spins, with the learned potential OrbMol-v2, 2 runs (2 to 3 atoms): 9 to 13 s each on 4 vCPUs (Intel Xeon).", "ωB97X-D3(BJ) relaxations and vibrations, and single points in four functionals, in PySCF, 2 runs (2 to 3 atoms): 7 to 18 s each on 4 vCPUs (AMD EPYC).", "search for a reaction's path, with the learned potential OrbMol-v2 (33 atoms): 1,510 s on 16 vCPUs (AMD EPYC).", "ωB97X-D3(BJ) single points along a path, in PySCF (33 atoms): 26,403 s on 16 vCPUs (AMD EPYC).", "ωB97X-D3(BJ) relaxation of a complex, its vibrations, and single points in four functionals, in PySCF (33 atoms): 14,028 s on 16 vCPUs (AMD EPYC).", "ωB97X-V relaxation of a complex, its vibrations, and single points in four functionals, in PySCF (33 atoms): 16,174 s on 32 vCPUs (AMD EPYC)."]}